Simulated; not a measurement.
{"material": "amorphous Al₆₀Ta₃₀Si₁₀ oxide", "family": "silicate, aluminate and oxynitride glasses", "design": {"Al": 60, "Mg": 0, "Sr": 0, "La": 0, "Y": 0, "Sc": 0, "Ta": 30, "Ti": 0, "nitrogen": 0}, "nominal_atomic_percent": {"Al": 21.05, "Ta": 10.53, "Si": 3.51, "O": 64.91}, "method": "One small cell of this glass, which a learned potential quenched from the melt. r²SCAN in the DFT code relaxed the atoms without spin, in a cell whose volume the potential had set, and HSE06 was run on the result. A gap lies between a cell's highest filled and lowest empty levels at Γ, so tail and defect states count. The formation energy is from the elements' crystals and O₂ and N₂ molecules, with no correction. The quench is many orders of magnitude faster than any real melt's, and the glass has no hydrogen or pores, so a deposited film may be denser or lighter. This composition may crystallise or unmix when it is really melted.", "check_against_measurements": "None of these values has been checked against measurements.", "atoms_in_the_cell": {"Al": 17, "O": 52, "Si": 2, "Ta": 9}, "shows_crystalline_order": false, "formation_energy_ev_per_atom": -3.032, "r2scan_gap_ev": 3.832, "hse06_gap_ev": 4.967, "relaxation": {"converged": true, "steps": 8, "energy_change_ev": -0.175, "largest_force_left_ev_per_angstrom": 0.05}, "structure_from_the_learned_potential": {"cubic_cell_side_angstrom": 10.206, "positions_angstrom": {"Al": [[8.047, 1.235, 9.461], [9.944, 6.347, 1.607], [4.987, 8.214, 7.234], [7.116, 6.064, 6.937], [6.407, 3.181, 5.439], [9.761, 7.805, 6.453], [5.559, 9.523, 0.156], [1.242, 5.642, 4.26], [7.558, 8.906, 5.355], [9.973, 0.843, 6.419], [2.847, 10.202, 6.769], [6.176, 6.941, 9.804], [0.022, 3.093, 4.488], [8.308, 5.999, 4.196], [2.495, 6.844, 6.409], [9.234, 6.655, 9.109], [8.89, 3.811, 7.459]], "O": [[9.403, 5.459, 7.752], [7.14, 8.869, 3.696], [6.562, 5.728, 4.021], [6.315, 9.403, 6.601], [7.415, 6.63, 8.605], [6.273, 1.863, 6.592], [9.661, 2.711, 6.252], [0.519, 6.193, 10.08], [3.021, 1.184, 5.471], [4.919, 1.634, 3.398], [8.668, 9.812, 10.185], [4.29, 0.304, 7.684], [6.391, 0.583, 9.037], [1.754, 3.79, 4.459], [8.823, 7.091, 2.941], [0.883, 6.985, 5.657], [9.698, 4.905, 4.41], [5.528, 6.72, 6.491], [1.054, 3.7, 9.95], [3.6, 4.104, 10.107], [1.771, 9.353, 2.783], [9.281, 9.965, 2.498], [1.226, 6.407, 2.635], [5.237, 8.234, 8.971], [0.346, 1.187, 4.588], [4.095, 7.362, 2.974], [8.066, 2.024, 0.962], [4.224, 4.695, 2.461], [9.18, 9.43, 5.865], [5.754, 5.496, 0.375], [7.304, 2.661, 3.958], [4.761, 3.811, 4.933], [2.402, 1.802, 2.726], [3.982, 9.362, 0.929], [3.287, 8.419, 6.616], [1.378, 8.853, 0.131], [9.887, 8.11, 8.199], [2.48, 5.874, 7.857], [8.166, 7.105, 5.759], [1.221, 0.138, 7.443], [3.003, 6.649, 0.464], [6.499, 0.157, 1.583], [7.337, 4.342, 6.496], [8.68, 2.996, 9.065], [5.621, 2.989, 1.169], [9.137, 0.737, 8.075], [6.447, 8.109, 0.869], [8.865, 7.402, 0.589], [3.027, 5.968, 4.97], [9.191, 4.742, 1.402], [0.474, 1.159, 0.602], [10.093, 2.657, 2.65]], "Si": [[5.837, 0.611, 7.452], [4.798, 4.361, 0.932]], "Ta": [[0.16, 9.787, 9.321], [9.726, 3.113, 0.725], [0.71, 0.752, 2.676], [6.53, 1.882, 2.364], [7.99, 8.671, 1.949], [4.675, 5.809, 3.919], [2.156, 5.307, 9.601], [2.81, 8.163, 1.651], [3.356, 2.465, 4.206]]}}, "structure_relaxed_by_dft": {"cubic_cell_side_angstrom": 10.206, "positions_angstrom": {"Al": [[8.058, 1.264, 9.451], [9.956, 6.36, 1.625], [5.002, 8.199, 7.244], [7.147, 6.052, 6.984], [6.41, 3.192, 5.42], [9.767, 7.824, 6.476], [5.586, 9.511, 0.154], [1.233, 5.634, 4.255], [7.556, 8.89, 5.372], [9.982, 0.857, 6.427], [2.858, 10.197, 6.774], [6.173, 6.936, 9.828], [0.021, 3.086, 4.476], [8.296, 6.018, 4.208], [2.491, 6.843, 6.401], [9.243, 6.654, 9.131], [8.904, 3.81, 7.46]], "O": [[9.404, 5.459, 7.761], [7.135, 8.857, 3.719], [6.559, 5.74, 3.985], [6.302, 9.399, 6.61], [7.425, 6.617, 8.651], [6.289, 1.855, 6.573], [9.661, 2.709, 6.25], [0.532, 6.206, 10.108], [3.056, 1.201, 5.49], [4.921, 1.708, 3.389], [8.663, 9.811, 10.196], [4.292, 0.31, 7.699], [6.406, 0.588, 9.025], [1.755, 3.795, 4.468], [8.837, 7.105, 2.96], [0.878, 6.994, 5.672], [9.675, 4.903, 4.401], [5.556, 6.703, 6.533], [0.97, 3.723, 9.873], [3.535, 4.089, 10.13], [1.78, 9.347, 2.741], [9.289, 9.965, 2.516], [1.233, 6.397, 2.639], [5.234, 8.22, 8.98], [0.358, 1.198, 4.569], [4.111, 7.3, 2.912], [8.051, 2.031, 0.964], [4.197, 4.644, 2.473], [9.165, 9.442, 5.882], [5.714, 5.491, 0.385], [7.302, 2.656, 3.934], [4.77, 3.839, 4.934], [2.414, 1.797, 2.744], [3.984, 9.357, 0.906], [3.309, 8.414, 6.619], [1.378, 8.819, 0.161], [9.886, 8.107, 8.22], [2.46, 5.853, 7.838], [8.173, 7.106, 5.791], [1.23, 0.134, 7.413], [3.008, 6.64, 0.423], [6.485, 0.152, 1.592], [7.349, 4.34, 6.494], [8.645, 3.002, 9.051], [5.615, 2.992, 1.126], [9.173, 0.732, 8.097], [6.46, 8.105, 0.884], [8.885, 7.424, 0.624], [3.036, 5.993, 4.957], [9.172, 4.764, 1.361], [0.493, 1.126, 0.603], [10.128, 2.677, 2.624]], "Si": [[5.842, 0.619, 7.45], [4.756, 4.356, 0.924]], "Ta": [[0.162, 9.796, 9.356], [9.703, 3.133, 0.73], [0.729, 0.745, 2.642], [6.507, 1.897, 2.346], [8.002, 8.686, 1.972], [4.672, 5.782, 3.902], [2.115, 5.292, 9.574], [2.811, 8.15, 1.602], [3.334, 2.473, 4.204]]}}, "run_times": ["a learned potential's quench at 7 K/ps in LAMMPS, 4 melts to a run, 4 runs (399 atoms): 3,192 to 3,708 s each on 4 vCPUs (AMD EPYC).", "a learned potential's quench of 6 small cells in LAMMPS (77 atoms): 175 s on 4 vCPUs (AMD EPYC).", "r²SCAN relaxation, 6 runs (77 to 83 atoms): 42 to 90 s each on 16 vCPUs (Intel Xeon).", "r²SCAN single point, 6 runs (77 to 83 atoms): 8 to 14 s each on 16 vCPUs (Intel Xeon).", "HSE06 single point, 6 runs (77 to 83 atoms): 16 to 31 s each on 16 vCPUs (Intel Xeon)."]}